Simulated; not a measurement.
{"formula": "RuIr3Ga4", "space_group": "I4/mmm", "property": "plasma frequency and Fermi velocity", "method": {"name": "r²SCAN", "program": "The DFT code and BoltzTraP2 26.3.1", "known_error": "In our tests on 28 metals, its plasma frequencies missed the measured ones by 13% in the median and were mostly too high, most of all in the magnets Fe and FeSn, at 1.7 and 2.6 times the measured."}, "notes": ["BoltzTraP2 interpolated the bands from 1183 irreducible k-points. The sums over the Fermi surface are at 300 K, without spin–orbit coupling. The plasma frequency is Drude's, unscreened. All electrons are taken to have one mean free path λ, which isn't calculated. Correlations that make electrons heavier are left out."], "caution": "The crystal's structure or ground state is in some doubt; see the notes after the results.", "structure": {"cell": {"a": 4.261, "c": 12.067}, "sites": [["Ru", "2a", 0, 0, 0], ["Ir", "2b", 0, 0, 0.5], ["Ir", "4e", 0, 0, 0.2494], ["Ga", "8g", 0, 0.5, 0.1227]], "relaxed_in": "r²SCAN", "starting_structure": "a guess, made by putting other elements into another crystal's structure, and relaxing or resizing it with learned potentials"}, "values": {"plasma_frequency_eV": 5.68, "rms_fermi_velocity_1e5_m_per_s": 10.1, "resistivity_times_mean_free_path_1e-16_ohm_m2": 16.0, "lowest_plasma_frequency_eV": 5.59, "highest_plasma_frequency_eV": 5.72, "resistivity_times_mean_free_path_along_best_axis_1e-16_ohm_m2": 15.7, "resistivity_times_mean_free_path_along_worst_axis_1e-16_ohm_m2": 16.7}, "ground_state": {"method": "r²SCAN", "program": "dft", "energy_above_hull_meV_per_atom": 0, "magnetic_order": "none"}, "notes_on_the_results": {"notes": ["The plasma frequency is 5.72 eV in the ab plane and 5.59 along c, with a root mean square of 5.68. On their own k-mesh, these sums have 0.17 states per eV and atom at the Fermi level.", "The resistivity times λ is 15.7 × 10⁻¹⁶ Ω m² in the ab plane and 16.7 along c, with a harmonic mean of 16.0.", "The remaining notes are on the crystal's structure and ground state.", "Learned potentials relaxed some other structures of this formula and put them higher, and DFT didn't calculate them, so one may still be lower."]}, "run_times": {"this_property": ["r²SCAN single point with band energies, 2 runs (8 atoms, 400 k-points): 14 s (bands at 87 k-points) and 18 s (bands at 180 k-points) on 4 vCPUs (AMD EPYC).", "r²SCAN single point with band energies, 5 runs (8 atoms, 400 k-points): from 11 s (bands at 444 k-points) to 20 s (bands at 1,183 k-points) on 16 vCPUs (AMD EPYC), summing to 70 s.", "BoltzTraP2, band interpolation and Boltzmann transport, 4 runs (8 atoms, 5 bands): from 9 s (87 irreducible k-points) to 16 s (1,183 irreducible k-points) on 4 vCPUs (AMD EPYC), summing to 43 s.", "Together these used 24 vCPU-minutes."]}}